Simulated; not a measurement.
{"title": "Diffusion of H through Pt, as an interstitial", "series": ["H in elemental metals, between the sites", "Light impurities in Pt, between the sites"], "method": "Plane-wave PAW DFT in VASP 6.6.1, in a neutral periodic cell of the ideal crystal, of fixed size, with no spin–orbit coupling. The supercells have no spin, though PBEsol tested the guest's main structures for a moment. The learned potentials PET-OMat-S 1.0 and PET-MAD-S 1.6 proposed structures and shaped the optimiser's steps, and give none of the values. r²SCAN relaxed them with quicker settings: a coarse 2×2×2 k-mesh, a smearing of 0.2 eV, a cutoff of 400 eV, and softer PAW datasets, some with fewer semicore shells. Those also gave the guest's force constants, by central differences with the host held still. Its final energies are single points at 500 eV, with the recommended or harder datasets, on a 5×5×5 mesh in the coarse mesh's density (Harris's energy), extrapolated from a smearing of 0.1 eV to none. For those each structure was given any symmetry that it had within 0.1 Å, and stretched to those datasets' lattice, which was relaxed at 800 eV. r²SCAN+rVV10, PBEsol and RPBE gave single points at those structures on the coarse mesh, stretched to each one's own lattice (for r²SCAN+rVV10 only to first order, by the pressure), and take r²SCAN's correction for the mesh and its force constants. Each relaxed its own gases and elements.", "search": "Between them the potentials found 7 forms and tried 87 paths. r²SCAN's runs on those that could matter numbered 4 for single points, 2 for relaxations and 2 for searches for saddles. Each new saddle that converged was followed down to its ends. Twenty random cases were searched again, harder and from another seed but with the same potentials. They gave no path that was over 0.02 eV (1%) lower. The guest may push out a host atom that stays near, but the crystal has no other defect. In a real film, grain boundaries are often much faster than the lattice.", "definitions": "A migration barrier is the highest saddle of the lowest path found on which the guest can travel without end in those directions, over its lowest form. Directions are on the conventional cell's three axes. The diffusivity is a lone interstitial's, from harmonic transition-state theory for each hop found, summed over the crystal's network of them. It counts only the guest's own vibrations, and leaves out the host's, tunnelling, recrossing, expansion, melting and changes of phase. The theory fails where a barrier is under a few kT, and an error of 0.1 eV is 0.75 decades at 400 °C. The activation energy and D₀ are those of the tangent to ln D against 1/kT. The permeability is the interstitials' steady flux times a film's thickness, with 1 bar of each named gas on one side and no guest on the other. It assumes a dilute solution, surfaces in equilibrium with the gases, and that no compound of the guest forms, so under a reactive gas it's only a coefficient, to be scaled down to the guest's real activity. A relaxation volume is the defect's swelling of the crystal at a fixed shape: the rise in the cell's pressure times its volume, over the bulk modulus for an even scaling of the perfect crystal. A free crystal's can differ much where the crystal is anisotropic or its atoms shift under pressure, and a small one even in sign. The strain energy is roughly what the even swelling would release, and hasn't been taken off.", "known_errors": "The main method was set against measurements of hydrogen in metals: 7 activation energies were off by 22% on average (0.05 eV, at worst 0.19, and 5 too high), and their changes between hosts by 44%, with the right sign in 11 of the 12 large ones; 6 diffusivities were off by 0.3 decades on average (at worst 0.6, and 4 too high). That missed our marks for the activation energies. Any other quantity here is unchecked. In tests, a still finer mesh moved barriers by up to 0.04 eV (3%) in eight cases, harder datasets at 600 eV by up to 0.01 eV (1%) in six, and a self-consistent density by as much in five. The fine mesh's own correction can be 0.2 eV (about 10%), so the path that the coarse one chose may not be quite the lowest. The cell's size wasn't tested. Relaxation volumes come from the coarse mesh, and were up to 12% off for five interstitials, and probably about 20% for copper's vacancy, though one doubtful test gave 50%. A hop that seemed to lie well under the highest had only one single point, which can miss its top.", "doubts": ["In tests with spin in another program, r²SCAN gave this crystal moments, alone or around a vacancy, which are probably an error of that functional. These runs leave them out.", "Some of these results are doubtful; see the notes after them."], "host": {"name": "Pt", "structure": "face-centred cubic", "space_group": "Fm-3m (225)", "r²SCAN lattice constants, Å": [3.944, 3.944, 3.944], "r²SCAN bulk modulus, under a uniform stretch with no relaxation, GPa": 271, "supercell": "108 sites, about 12 Å or more from their images"}, "traps": "In r²SCAN, a vacancy binds this guest by 0.54 eV. Such traps lower the effective diffusivity, but not the steady permeation by interstitials.", "values": {"migration barrier in all three dimensions, eV": {"static": {"r²SCAN": 0.11, "r²SCAN+rVV10": 0.11, "PBEsol": 0.1, "RPBE": 0.08}, "with zero-point energies": {"r²SCAN": 0.09, "r²SCAN+rVV10": 0.09, "PBEsol": 0.11, "RPBE": 0.07}}, "agreement": "r²SCAN, r²SCAN+rVV10, PBEsol and RPBE put the lowest static barrier from 0.08 to 0.11 eV, a spread of 27% of r²SCAN's value.", "diffusivity": {"log₁₀ D, with D in m²/s": {"100 °C": {"r²SCAN": -8.0, "r²SCAN+rVV10": -8.1, "PBEsol": -8.7, "RPBE": -8.1}, "400 °C": {"r²SCAN": -7.6, "r²SCAN+rVV10": -7.6, "PBEsol": -8.0, "RPBE": -7.6}, "800 °C": {"r²SCAN": -7.4, "r²SCAN+rVV10": -7.4, "PBEsol": -7.6, "RPBE": -7.4}}, "activation energy at 400 °C, eV": {"r²SCAN": 0.06, "r²SCAN+rVV10": 0.07, "PBEsol": 0.12, "RPBE": 0.07}, "log₁₀ D₀ at 400 °C, with D₀ in m²/s": {"r²SCAN": -7.1, "r²SCAN+rVV10": -7.1, "PBEsol": -7.1, "RPBE": -7.1}}, "r²SCAN's diffusivity of deuterium over that of H": {"100 °C": 0.81, "400 °C": 0.76, "800 °C": 0.73}, "log₁₀ of the permeability, in atoms m⁻¹ s⁻¹": {"under H₂": {"100 °C": {"r²SCAN": 10.9, "r²SCAN+rVV10": 10.8, "PBEsol": 11.9, "RPBE": 9.7}, "400 °C": {"r²SCAN": 14.7, "r²SCAN+rVV10": 14.7, "PBEsol": 15.2, "RPBE": 14.0}, "800 °C": {"r²SCAN": 16.4, "r²SCAN+rVV10": 16.4, "PBEsol": 16.8, "RPBE": 16.0}}}}, "the lowest form, in r²SCAN": {"form": "The guest lies 1.71 Å from the nearest site, which is one of Pt.", "guest's nearest atoms' distances, Å": {"Pt": [1.8, 1.8, 1.8, 1.8]}, "guest's Bader charge, e": -0.03, "guest's Bader volume, Å³": 2.1, "quanta of the guest's vibrations, meV": [122, 122, 122], "relaxation volume, Å³": 4.4, "strain energy of the fixed cell, eV": 0.01, "atoms around the guest (x y z from it, Å)": "Pt -1.04 -1.04 1.04; Pt 1.04 -1.04 -1.04; Pt -1.04 1.04 -1.04; Pt 1.04 1.04 1.04; Pt -0.99 -2.97 -0.99; Pt 0.99 -2.97 0.99; Pt -2.97 -0.99 -0.99; Pt -0.99 -0.99 -2.97; Pt 0.99 -0.99 2.97; Pt 2.97 -0.99 0.99; Pt -2.97 0.99 0.99; Pt -0.99 0.99 2.97; Pt 0.99 0.99 -2.97; Pt 2.97 0.99 -0.99; Pt -0.99 2.97 0.99; Pt 0.99 2.97 -0.99"}, "the highest saddle for travel in all three dimensions, in r²SCAN": {"on a hop in which": "the guest moves 0.64 Å", "form": "The guest lies 1.73 Å from the nearest site, which is one of Pt.", "guest's nearest atoms' distances, Å": {"Pt": [1.79, 1.79, 2.05, 2.05, 2.29, 2.29]}, "guest's Bader charge, e": 0.06, "guest's Bader volume, Å³": 2.1, "quanta of the guest's vibrations across the path, meV": [86, 100], "relaxation volume, Å³": 3.6, "strain energy of the fixed cell, eV": 0.01, "atoms around the guest (x y z from it, Å)": "Pt 0.00 -1.77 0.28; Pt 0.00 0.28 -1.77; Pt -2.01 0.27 0.27; Pt 2.01 0.27 0.27; Pt 0.00 0.27 2.27; Pt 0.00 2.27 0.27; Pt -1.98 -1.72 -1.72; Pt 1.98 -1.72 -1.72; Pt -1.98 -1.72 2.24; Pt 1.98 -1.72 2.24; Pt -1.98 2.24 -1.72; Pt 1.98 2.24 -1.72"}, "path": {"about": "These hops can be repeated without end, with any steps between forms that differ by under 0.35 Å, which are taken to have no barrier and aren't listed. Energies here are r²SCAN's with the quicker settings, which can be 0.1 eV or more off, over form A, which is the lowest. A form with no energy wasn't fully relaxed in DFT, and its shape may be a learned potential's.", "forms": {"A": {"energy, eV": 0.0, "form": "The guest lies 1.71 Å from the nearest site, which is one of Pt.", "guest's nearest atoms' distances, Å": {"Pt": [1.8, 1.8, 1.8, 1.8]}}, "B": {"energy, eV": 0.08, "form": "The guest lies 1.71 Å from the nearest site, which is one of Pt.", "guest's nearest atoms' distances, Å": {"Pt": [1.78, 1.78, 1.78]}}}, "hops": [{"from": "A", "to": "B", "in which": "the guest moves 1.15 Å", "top, eV": 0.11}, {"from": "B", "to": "B", "in which": "the guest moves 0.64 Å", "top, eV": 0.1}, {"from": "B", "to": "A", "in which": "the guest moves 1.15 Å", "top, eV": 0.11}]}, "notes_on_the_results": {"doubts": ["With zero-point energies the barrier is under 2 kT at 400 °C, so the diffusivities are only rough."]}, "run_times": ["a perfect crystal, relaxed in r²SCAN in VASP, 3 runs (1 atoms): 50 to 105 s each on 32 vCPUs (AMD EPYC).", "a perfect crystal, relaxed in PBEsol in VASP, 2 runs (1 atoms): 38 to 56 s each on 32 vCPUs (AMD EPYC).", "a perfect crystal, relaxed in RPBE in VASP, 2 runs (1 atoms): 44 to 72 s each on 32 vCPUs (AMD EPYC).", "a perfect crystal, relaxed in r²SCAN+rVV10 in VASP, 2 runs (1 atoms): 81 to 87 s each on 32 vCPUs (AMD EPYC).", "a reference gas, relaxed in r²SCAN in VASP, with its vibrations (2 atoms): 197 s on 16 vCPUs (AMD EPYC).", "a reference gas, relaxed in PBEsol in VASP, with its vibrations (2 atoms): 195 s on 16 vCPUs (AMD EPYC).", "a reference gas, relaxed in RPBE in VASP, with its vibrations (2 atoms): 90 s on 16 vCPUs (AMD EPYC).", "a reference gas, relaxed in r²SCAN+rVV10 in VASP, with its vibrations (2 atoms): 550 s on 16 vCPUs (AMD EPYC).", "single points in r²SCAN and r²SCAN+rVV10 in VASP, with Bader charges by critic2, and r²SCAN's levels on the fine mesh, 5 runs (108 to 109 atoms): 2,231 to 4,151 s each on 32 vCPUs (AMD EPYC, Intel Xeon).", "a PBEsol single point in VASP, on the coarse mesh, 5 runs (108 to 109 atoms): 610 to 1,085 s each on 16 vCPUs (AMD EPYC, Intel Xeon).", "a RPBE single point in VASP, on the coarse mesh, 5 runs (108 to 109 atoms): 685 to 1,204 s each on 16 vCPUs (AMD EPYC, Intel Xeon).", "a search for forms and paths with the learned potential PET-OMat-S 1.0, which only proposes structures (109 atoms): 654 s on 8 vCPUs (AMD EPYC).", "a search for forms and paths with the learned potential PET-MAD-S 1.6, which only proposes structures (109 atoms): 1,677 s on 8 vCPUs (AMD EPYC).", "the choice of the next runs, with any further paths from the learned potential PET-OMat-S 1.0, 4 runs: 2 to 3 s each on 4 vCPUs (AMD EPYC).", "a r²SCAN single point in VASP, to screen a proposed structure, 4 runs (109 atoms): 710 to 1,163 s each on 16 vCPUs (AMD EPYC, Intel Xeon).", "a r²SCAN relaxation in VASP, with the guest's force constants, 2 runs (109 atoms): 1,292 to 3,006 s each on 32 vCPUs (AMD EPYC).", "a r²SCAN search for a saddle in VASP, with the guest's force constants and a descent to its ends, 2 runs (109 atoms): 4,056 to 4,090 s each on 32 vCPUs (Intel Xeon).", "PBEsol single points in VASP, with and without spin, 2 runs (109 atoms): 2,910 to 2,919 s each on 16 vCPUs (Intel Xeon)."]}